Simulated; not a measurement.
{"property": "local vibrational modes of a defect", "host": "wurtzite GaN", "formula": "GaN", "defect": "Ca on a site of Ga paired with S on a site of N", "symbol": "Ca_Ga–S_N", "charge": "0", "space_group_of_the_host": "P6_3mc", "series": ["Local modes of S on a site of N paired with another defect, in wurtzite GaN", "Local modes of Ca_Ga–S_N in wurtzite GaN, by charge", "Local modes of Ca_Ga–S_N(0) across hosts"], "method": "Every value is calculated by DFT, and not measured, in the plane-wave PAW program VASP 6.6.1, and is in the meta-GGA r²SCAN unless it's under another method's name. The cell has 72 sites, on the lattice of r²SCAN in our DFT code, with one mean-value k-point, a cutoff of 500 eV and the PAW files Ca_sv_GW, Ga_d_GW, N_GW_new and S_GW. Each run began with a rough one in PBEsol. The form and spin that it starts from were the lowest at this charge in HSE06, in a search of many sites, shapes and spins in our DFT code, on an earlier build, in which this charge is stable for some Fermi levels. That leaves out states whose carrier spreads into the host's bands. Such a search misses a lower form in about 4% of cases. r²SCAN relaxed that start, and moved the light atom (S#1) by ±0.02 Å along three axes. The other force constants began as the perfect supercell's in r²SCAN, with guessed springs for new bonds. Those that a local mode needs were then calculated, by further moves along it, until at least 95% of it lay along calculated moves. That analysis is by our own code. To compare methods, the screened hybrid HSE06 and the GGAs PBEsol and RPBE were each set to relax the defect in that cell, and to move it there along the highest of those modes, up to three (only the highest of a degenerate set), allowing for a small change in their shape. All keep that one lattice. Each method's own would change its values. There is no dispersion term, spin–orbit coupling, temperature or zero-point expansion of the lattice.", "lab_check": "For modes of heavier atoms, r²SCAN passed a check against 45 measured lines in semiconductors, with none in an oxide. It found no mode for one. Its harmonic values of the rest were 2.0% off on average and 9% at worst, and its changes between defects in one host were 8% off, with the right sign in 269 of the 270 that were over 3%. HSE06 was about 2% off, and PBEsol and RPBE 3 to 4% too low. Over both H and heavier atoms, 45 isotope shifts were 4.6% off. Most of the measured lines were read in abstracts, reviews and tables, and no mode in a gap of the host's bands was among them.", "known_error": "In 95 defects in oxides, nitrides and other crystals with wide gaps, a cell of about twice this size changed local modes by 0.5% on average and 2.6% at most, but for one that relaxed otherwise. A 2×2×2 k-mesh changed those of about 120 defects by 0.2% on average and 3% at most. Harder PAW files at 950 eV changed 115 defects' modes by 0.5% on average and 7% at most. Moving every atom changed three defects' by at most 0.2%. A mode near a band's edge can count as local in one cell and not in another, and one can be missed if it's weakly localised, above all in a gap, or if it lies mostly on a displaced neighbour. Under 1,000 cm⁻¹ HSE06's values, which come from its forces, are now and then rough. ", "definitions": "A local mode here lies outside the perfect crystal's phonon bands (over 1% above their top, or in a gap and 2.5% clear of them), and has at least 30% of its kinetic energy on the light atoms and their neighbours. The defect's other atoms may have modes of their own, which are given apart, and only where they were calculated and lie over 2% above the bands. The point group is that of the atoms within about 3 Å of the defect, to 0.05 Å. Modes that it makes degenerate are given as one, at their mean, since the cell's shape and its k-points can split them, and can lower the point group too. Wavenumbers are harmonic unless they're called anharmonic, and are for each element's commonest isotope. Whether a mode shows in infrared absorption or Raman scattering isn't calculated. A light atom's force constants and own wavenumbers are with every other atom held, along its three principal axes, and aren't lines of a spectrum. Its quartiles are those of the wavenumbers among which its kinetic energy along that axis is shared once all atoms move. Inside the host's bands these are rough, since they rest mostly on the perfect crystal's force constants, and are no sharp lines. A small v is a vacancy.", "structure_in_r²SCAN": {"shape": "One Ca lies 0.57 Å from a 4-fold site of Ga, with 4 N at 2.18 to 2.58 Å and 1 S at 2.52 Å. One S lies on a 4-fold site of N, with 3 Ga at 2.22 Å and 1 Ca at 2.52 Å. Those two atoms are 2.52 Å apart.", "point_group": "C3v", "atoms_Å": {"S#1": "0.000 0.000 0.000", "Ga#2": "0.008 2.096 0.740", "Ga#3": "-1.820 -1.035 0.745", "Ga#4": "1.819 -1.045 0.742", "Ca#5": "0.011 -0.011 -2.519"}, "largest_force_left_eV/Å": 0.007}, "electrons_in_r²SCAN": {"net_spin_μB": 0, "least_gap_within_one_spin_at_the_k_point_eV": 3.35, "energies_of_other_net_spins_above_it_unrelaxed_eV": {"2 μB": 3.38}}, "top_of_the_host's_phonon_bands_in_r²SCAN": "742 cm⁻¹, from the force constants of a perfect cell of 156 sites. Those lack the long-range field of the longest longitudinal optical waves, which may lie higher, or in a gap. Without that field a gap among the optical bands can also close, and a mode in it then isn't listed.", "local_modes": [{"r²SCAN_wavenumber_cm⁻¹": 415, "degeneracy": "unclear, as this calculation mixes a degenerate pair with a single mode beside it", "split_in_this_cell_into_cm⁻¹": [415, 415], "lies": "in the gap between the host's phonon bands, from 342 to 538 cm⁻¹", "shares_of_its_kinetic_energy": {"S#1": 0.69, "Ca#5": 0.12, "Ga#3": 0.08, "Ga#2": 0.08}, "isotopes_in_r²SCAN": [{"change": "³⁴S in place of ³²S at S#1", "wavenumber_cm⁻¹": 407, "shift_cm⁻¹": -8.4}], "by_method_cm⁻¹": {"r²SCAN": 415, "HSE06": 413, "PBEsol": 402, "RPBE": 413}, "methods'_range_as_%_of_their_mean": 3.3}, {"r²SCAN_wavenumber_cm⁻¹": 412, "degeneracy": "unclear, as this cell splits it from a partner, or mixes it with another mode, or its partner was missed", "lies": "in the gap between the host's phonon bands, from 342 to 538 cm⁻¹", "motion": "It mainly stretches Ga#4–S#1.", "shares_of_its_kinetic_energy": {"S#1": 0.72, "Ga#4": 0.17, "Ca#5": 0.05, "Ga#2": 0.02}, "moves_for_a_longest_of_1": {"S#1": "-0.75 0.54 -0.38", "Ga#2": "0.03 -0.12 -0.04", "Ga#3": "0.08 0.01 -0.02", "Ga#4": "0.26 -0.15 0.13", "Ca#5": "-0.01 0.01 0.23"}, "changes_of_bonds_with_those_moves": {"S#1–Ga#2": -0.5, "S#1–Ga#3": -0.31, "S#1–Ga#4": 1.32, "S#1–Ca#5": -0.6}, "direction_of_S#1's_move": "68° from the c axis", "isotopes_in_r²SCAN": [{"change": "³⁴S in place of ³²S at S#1", "wavenumber_cm⁻¹": 403, "shift_cm⁻¹": -8.8}], "by_method_cm⁻¹": {"r²SCAN": 412, "HSE06": 410, "PBEsol": 399, "RPBE": 407}, "methods'_range_as_%_of_their_mean": 3.2}], "light_atoms_in_r²SCAN": [{"atom": "S#1", "neighbours_Å": {"Ga#2": 2.222, "Ga#3": 2.223, "Ga#4": 2.225, "Ca#5": 2.519}, "principal_axes": [{"axis": "-0.54 -0.84 -0.01", "force_constant_eV/Å²": 17.1, "own_wavenumber_cm⁻¹": 382, "quartiles_cm⁻¹": [410, 410, 410]}, {"axis": "-0.84 0.54 0.05", "force_constant_eV/Å²": 16.9, "own_wavenumber_cm⁻¹": 379, "quartiles_cm⁻¹": [410, 410, 410]}, {"axis": "0.04 -0.04 1.00", "force_constant_eV/Å²": 14.8, "own_wavenumber_cm⁻¹": 355, "quartiles_cm⁻¹": [210, 410, 420]}]}], "bonds_by_method_Å": {"mean from S#1 to Ga#2, Ga#3 and Ga#4": {"r²SCAN": 2.223, "HSE06": 2.225, "PBEsol": 2.227, "RPBE": 2.226}}, "host_crystal": {"primitive_cell_Å": ["3.1839 0.0000 0.0000", "-1.5920 2.7574 0.0000", "0.0000 0.0000 5.1846"], "supercell_matrices": {"72 sites": [[-2, 1, 1], [2, -1, 1], [3, 3, 1]]}}, "run_times": ["r²SCAN relaxation, force constants and local modes, in VASP, in the small cell (72 atoms): 1,926 s on 16 vCPUs (AMD EPYC).", "HSE06 relaxation and displacements, in VASP, in the small cell (72 atoms): 1,742 s on 32 vCPUs (AMD EPYC).", "PBEsol relaxation and displacements, in VASP, in the small cell (72 atoms): 431 s on 16 vCPUs (AMD EPYC).", "RPBE relaxation and displacements, in VASP, in the small cell (72 atoms): 385 s on 16 vCPUs (AMD EPYC).", "r²SCAN single point at another spin, in VASP, in the small cell (72 atoms): 227 s on 16 vCPUs (AMD EPYC)."]}